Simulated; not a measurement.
{"what": "One Ar atom of 35 eV hits a monolayer of WSe₂, along the normal, as an ion from a plasma would", "aimed_at": "a point 0.1 Å from the middle of the widest gap between the top atoms", "series": "Other records change one of the energy, the projectile, the angle, the aim and the surface.", "method": "Born–Oppenheimer dynamics on r²SCAN forces from plane-wave PAW DFT in VASP, at a cutoff of 400 eV, with the PAW files Se_GW, W_sv_GW and Ar_GW, the Γ point, Gaussian smearing of 0.08 eV and no dipole correction. Our script moved the atoms by velocity Verlet, with a varying time step. The slab was relaxed in r²SCAN, to forces of 0.03 eV/Å, and starts at rest, with no thermal or zero-point motion. The Ar arrives as a neutral atom with 35 eV far from the surface, and stands for an ion that has been neutralised on its way in. Atoms over 6.8 Å to the side of the first contact have a weak friction, which takes up what would have spread sideways, unless the projectile has touched them or they're off their sites. Spin-polarised states are tried as atoms come loose. They're also tried every 70 steps while a bond is broken. From 203 fs on, up to 32 more trials come every four steps while a recoil of B, C, N, O, S, Se, Mo or W that has been torn from its bonds has no moment, or has come back with a high spin (when a lower one is tried), and up to 20 of them every ten steps while a bond is broken and there's no spin. A torn recoil counts as loose. If a trial's state is lower, and the atom or group that gains the moment is loose, that gets the difference back as motion, having been pulled back by too high a state. Otherwise the difference is lost. Whatever comes clear of the slab is taken out of the cell, and its energy is corrected for the rest of its way by calculating it and the slab apart. The run ends 60 fs after the last atom had 1 eV or was on its way out, or at a limit of time or steps. It goes on for up to 510 fs after the hardest collision while a halogen, or a projectile heavier than He, is driven in and most of the energy is potential, since it may then rebound. If a bond has changed, or the slab has gained or lost an atom, it's then relaxed with its back held, which is a sudden quench.", "surface": "The sheet has the bulk crystal's lattice, and hangs free. For this impact it was repeated sideways, to 1.94 times the area. The cell is W₃₁Se₆₂, over 292 Å², and 3.3 Å thick.", "known_errors": "This is one trajectory, and no yield or mean. The first collision changes smoothly with the aim and the energy, but what leaves and what damage stays can change wholly with a shift of a few tenths of an Å, as a real surface's vibrations would bring. The surface is undamaged, where one under a plasma is soon disordered. The electrons stay in their ground state, so an ion's neutralisation energy and any heating of the electrons are left out. Along the part of its path that lies no more than 1 Å outside the slab, Lindhard and Scharff's formula puts the projectile's loss to them at 2.7 eV (8% of its energy), which is only a rough guide for so slow an atom, and ignores the slab's gap, which should lessen it. The usual cells' sizes and frictions were tested with the learned potential NEP89 and a ZBL repulsion, on 780 impacts of Ar at 25 to 75 eV on 13 surfaces, against cells of about 800 to 1,500 atoms, which for the amorphous ones were wider but no deeper. The projectile's fate was the same in 97%, and the energy that it kept differed by a mean 0.4% of the impact's. Where either cell lost an atom off its top, both lost as many in about 70%. The counts of broken bonds differed by 28% of their mean. The sheet has no substrate, which would stiffen it, and could catch or send back what passes through. This sort of impact hasn't been checked against measurements.", "depths": "Depths count down from the host's top, which is the highest atom of its own elements in the slab at rest, outside any loose molecule, and are negative above that. Bonds are judged by distance.", "first_atoms_near_the_line_of_flight_in_r²SCAN": [{"atom": "Se", "depth_Å": 0.0, "off_the_line_by_Å": 1.81, "bonded_to": "3 W", "its_shortest_bond_Å": 2.53, "Bader_charge_e": -0.57}, {"atom": "Se", "depth_Å": 0.0, "off_the_line_by_Å": 1.94, "bonded_to": "3 W", "its_shortest_bond_Å": 2.53, "Bader_charge_e": -0.57}, {"atom": "Se", "depth_Å": 0.0, "off_the_line_by_Å": 1.97, "bonded_to": "3 W", "its_shortest_bond_Å": 2.53, "Bader_charge_e": -0.57}, {"atom": "W", "depth_Å": 1.67, "off_the_line_by_Å": 1.84, "bonded_to": "6 Se", "its_shortest_bond_Å": 2.53, "Bader_charge_e": 1.14}], "outcome_in_r²SCAN": "The Ar goes right through the slab, and keeps 10.46 eV (29.9% of its energy). Nothing else leaves within 384 fs. No bond is left broken or new.", "the_trajectory_in_r²SCAN": {"fs": 384, "steps": 129, "its_closest_approaches_Å": {"Se": 1.95, "W": 1.96}, "what_came_clear": [{"what": "Ar", "through": "the back", "clear_after_fs": 269, "kinetic_energy_far_away_eV": 10.46, "degrees_from_the_normal": 0, "turned_by_degrees": 0, "cost_of_the_rest_of_its_way_when_taken_out_eV": 0.02}], "greatest_kinetic_energy_of_one_of_the_slab's_atoms_eV": {"Se": {"in_the_trajectory": 2.53, "from_a_head-on_collision_of_two_free_atoms": 31.23}, "W": {"in_the_trajectory": 2.49, "from_a_head-on_collision_of_two_free_atoms": 20.53}}, "where_the_energy_is_at_the_end_eV": {"the_motion_of_all_that_left": 10.46, "the_motion_of_all_that_stayed": 9.56, "potential_energy": 13.01, "taken_up_by_friction": 2.07, "lost_by_the_total's_error": -0.11}, "some_steps": {"columns": ["fs", "the projectile's depth, Å", "its kinetic energy, eV", "its nearest atom, Å", "the slab's kinetic energy, eV", "the potential energy, eV"], "rows": [[1.0, -3.42, 35.02, "Se 3.87", 0.0, -0.02], [6.0, -2.77, 34.9, "Se 3.31", 0.0, 0.11], [11.0, -2.12, 34.08, "Se 2.79", 0.0, 0.93], [16.2, -1.47, 30.94, "Se 2.34", 0.04, 4.02], [21.7, -0.83, 23.52, "Se 2.03", 0.46, 11.03], [22.9, -0.7, 21.61, "Se 1.99", 0.69, 12.72], [28.4, -0.2, 14.53, "Se 1.96", 2.6, 17.91], [36.9, 0.44, 10.38, "Se 2.14", 6.39, 18.23], [83.9, 2.41, 0.09, "Se 2.34", 12.94, 21.98], [186.0, 2.66, 4.21, "W 2.81", 8.36, 22.03], [237.3, 5.28, 9.24, "Se 2.74", 9.0, 16.19], [265.1, 7.24, 10.48, "Se 4.10", 19.13, 4.52], [306.0, null, null, null, 10.57, 12.65], [348.0, null, null, null, 9.03, 13.83]]}}, "the_hardest_collision": {"about": "The step with the greatest force on the projectile, before anything had left. Its potential energy counts from the slab at rest and the projectile far away, and is a single point in each method on r²SCAN's structures.", "fs": 22.9, "depth_Å": -0.7, "nearest_atom": "Se", "distance_Å": 1.99, "r²SCAN_force_eV_per_Å": 15.5, "the_projectile's_kinetic_energy_eV": 21.61, "potential_energy_eV": {"r²SCAN": 12.72, "r²SCAN+rVV10": 12.53, "PBEsol": 11.66, "RPBE": 13.11}, "the_methods'_spread": "1.45 eV, which is 4% of the impact's energy"}, "tests": [{"test": "The whole impact again in PBEsol, on the slab relaxed in that at the same lattice", "outcome": "The Ar goes right through the slab, and keeps 4.84 eV (13.8% of its energy). Nothing else leaves within 705 fs. No bond is left broken or new.", "the_fastest_recoil_eV": 2.66}, {"test": "The whole impact again in RPBE, on the slab relaxed in that at the same lattice", "outcome": "The Ar goes right through the slab, and keeps 11.05 eV (31.6% of its energy). Nothing else leaves within 600 fs. No bond is left broken or new.", "the_fastest_recoil_eV": 2.56}], "starting_structure": {"about": "36 atoms at and beneath the first contact, relaxed in r²SCAN. All places are in Cartesian Å, with x and y from the aim, and z from the host's top. The line of flight crosses x = y = 0 at z = -1.67.", "cell": [[11.55, -14.289, 0.0], [6.6, 17.147, 0.0], [0.0, 0.0, 17.3]], "r²SCAN_gap_on_these_k-points_eV": 2.23, "atoms": ["Se 1.56 0.92 0.00", "Se -0.09 -1.94 0.00", "Se -1.74 0.92 0.00", "Se 3.21 -1.94 0.00", "Se -0.09 3.78 0.00", "Se -3.39 -1.94 0.00", "Se 4.86 0.92 0.00", "Se 3.21 3.78 0.00", "Se 1.56 -4.80 0.00", "Se -3.39 3.78 0.00", "Se -1.74 -4.80 0.00", "Se -5.04 0.92 0.00", "W 1.56 -0.99 -1.67", "W -0.09 1.87 -1.67", "W -1.74 -0.99 -1.67", "W 3.21 1.87 -1.67", "W -0.09 -3.84 -1.67", "W -3.39 1.87 -1.67", "W 4.86 -0.99 -1.67", "W 1.56 4.73 -1.67", "W 3.21 -3.84 -1.67", "W -1.74 4.73 -1.67", "W -3.39 -3.84 -1.67", "W -5.04 -0.99 -1.67", "Se 1.56 0.92 -3.33", "Se -0.09 -1.94 -3.33", "Se -1.74 0.92 -3.33", "Se 3.21 -1.94 -3.33", "Se -0.09 3.78 -3.33", "Se -3.39 -1.94 -3.33", "Se 4.86 0.92 -3.33", "Se 3.21 3.78 -3.33", "Se 1.56 -4.80 -3.33", "Se -3.39 3.78 -3.33", "Se -1.74 -4.80 -3.33", "Se -5.04 0.92 -3.33"]}, "run_times": ["r²SCAN relaxation in VASP (93 atoms): 1,131 s on 32 vCPUs (AMD EPYC).", "single points of a free atom or molecule in VASP, in several spin states (r²SCAN) (1 atoms): 32 s on 16 vCPUs (AMD EPYC).", "a leg of a r²SCAN trajectory in VASP, 3 runs (94 atoms): 5,892 to 7,481 s each on 32 vCPUs (AMD EPYC, Intel Xeon).", "single points in VASP (r²SCAN, r²SCAN+rVV10, PBEsol, RPBE), 2 runs (93 to 94 atoms): 369 to 612 s each on 32 vCPUs (AMD EPYC, Intel Xeon).", "single points of a free atom or molecule in VASP, in several spin states (r²SCAN, r²SCAN+rVV10, PBEsol, RPBE) (1 atoms): 54 s on 16 vCPUs (AMD EPYC).", "r²SCAN single point in VASP, with Bader's charges by critic2 (93 atoms): 375 s on 32 vCPUs (Intel Xeon).", "PBEsol relaxation in VASP (93 atoms): 361 s on 32 vCPUs (Intel Xeon).", "single points of a free atom or molecule in VASP, in several spin states (PBEsol) (1 atoms): 13 s on 16 vCPUs (AMD EPYC).", "a leg of a PBEsol trajectory in VASP, 2 runs (94 atoms): 5,492 to 7,342 s each on 32 vCPUs (AMD EPYC, Intel Xeon).", "RPBE relaxation in VASP (93 atoms): 508 s on 32 vCPUs (Intel Xeon).", "single points of a free atom or molecule in VASP, in several spin states (RPBE) (1 atoms): 24 s on 16 vCPUs (AMD EPYC).", "a leg of a RPBE trajectory in VASP, 2 runs (94 atoms): 1,741 to 7,281 s each on 32 vCPUs (AMD EPYC, Intel Xeon)."]}